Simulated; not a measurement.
{"formula": "RbPb2Cl5", "space_group": "Pbam", "property": "relaxed structure and ground state", "method": {"name": "RPBE", "program": "dft", "in_general": "The crystal is relaxed with density functional theory in a plane-wave PAW code, using RPBE, a GGA functional, with spin. DFT starts from a learned potential's guess (PET-MAD or PET-OMat) where that lies near the starting structure, and from the starting structure too where the guess goes far. A few collinear magnetic orders are tried wherever a moment survives, and the relaxation keeps the starting symmetry unless such an order lowers it. All this is at 0 K, for perfectly ordered crystals, without zero-point energy, spin–orbit coupling, a Hubbard U or long-range dispersion forces.", "caveats": ["Spin–orbit coupling, which is left out, may narrow this gap. In our tests on 186 insulators with lead, pooled over methods from PBE and r²SCAN to hybrids and G₀W₀, it took 0.3 eV off the gap in the median, and up to 1.4."]}, "values": {"volume_Å3_per_atom": 39.0, "density_g_per_cm3": 3.6, "formation_energy_eV_per_atom": -1.4, "band_gap_eV": 3.55, "least_direct_gap_eV": 3.55, "magnetic_order": "none"}, "structure": {"cell": {"a": 10.749, "b": 12.967, "c": 8.955}, "sites": [["Rb", "4g", 0.1234, 0.3305, 0], ["Pb", "4e", 0, 0, 0.2395], ["Pb", "4h", 0.0899, 0.654, 0.5], ["Cl", "4f", 0, 0.5, 0.2852], ["Cl", "4g", 0.163, 0.0574, 0], ["Cl", "4h", 0.1645, 0.0909, 0.5], ["Cl", "8i", 0.1143, 0.7949, 0.2414]], "relaxed_in": "RPBE", "starting_structure": "a guess, made by putting other elements into another crystal's structure, and relaxing or resizing it with learned potentials", "before_relaxation": {"space_group": "P2_1/c", "cell": {"a": 9.014, "b": 8.106, "c": 12.666, "beta": 90.12}, "sites": [["Rb", "4e", 0.0114, 0.0579, 0.3317], ["Pb", "4e", 0.2475, 0.5637, 0.4949], ["Pb", "4e", 0.4895, 0.0015, 0.6751], ["Cl", "4e", 0.0392, 0.1801, 0.0738], ["Cl", "4e", 0.2688, 0.1462, 0.8108], ["Cl", "4e", 0.2717, 0.6862, 0.7178], ["Cl", "4e", 0.2874, 0.5456, 0.9974], ["Cl", "4e", 0.4582, 0.1634, 0.1008]]}}, "notes_on_the_results": {"notes": ["Relaxed RbPb₂Cl₅: space group Pbam, 32 atoms in the primitive cell, 39.00 Å³ per atom, 3.60 g/cm³", "The crystal began in space group P2_1/c with 32 atoms in the primitive cell, and ended within 0.03 Å of this higher symmetry.", "Neighbours: Rb has 8 Cl at 3.57 to 3.73 Å. Pb1 has 6 Cl (2 at 2.87, 2 at 2.93 and 2 at 3.16 Å) [PbCl₆ octahedron, uneven bonds, angles 83 to 97°]. Pb2 has 5 Cl (1 at 2.76, 2 at 2.94 and 2 at 2.96 Å) [PbCl₅ square pyramid]. Cl1 and Cl2 have 2 Pb at 2.87 to 2.94 Å (97 to 98° apart) and 2 Rb at 3.57 to 3.73 Å. Cl3 has 3 Pb (1 at 2.76 and 2 at 3.16 Å). Cl4 has 2 Pb at 2.93 and 2.96 Å (122° apart) and 2 Rb at 3.58 and 3.72 Å.", "DFT ends in this structure from a learned potential's guess, which lay near the starting structure.", "Formation energy: −1.400 eV per atom, from bcc Rb (space group Im-3m), fcc Pb (space group Fm-3m) and Cl₂ molecules.", "Magnetism: no moments survive from a start with parallel spins.", "Band gap (RPBE): 3.55 eV, direct, at the zone-boundary point k = (0, 0, 0.5). Spin–orbit coupling, which is left out, may narrow this gap. In our tests on 186 insulators with lead, pooled over methods from PBE and r²SCAN to hybrids and G₀W₀, it took 0.3 eV off the gap in the median, and up to 1.4. Here k is in the reciprocal axes of the conventional cell."]}, "run_times": {"this_calculation": ["The learned potential PET-MAD, first guess at the structure, which DFT may not use (32 atoms): 14 s on 4 vCPUs (AMD EPYC).", "RPBE single point (32 atoms, 12 k-points, spin-polarised): 45 s on 4 vCPUs (Intel Xeon).", "RPBE relaxation, 3 runs (32 atoms): from 9 s (8 k-points, 2 steps) to 23 s (12 k-points, 12 steps) on 16 vCPUs, summing to 51 s.", "RPBE single point with band energies, 3 runs (32 atoms, 8 k-points): from 10 s (bands at 15 k-points) to 48 s (bands at 51 k-points) on 16 vCPUs, summing to 81 s.", "Together these used 39 vCPU-minutes."]}}